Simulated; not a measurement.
{"material": "P6₃/mmc Sc₂O₂S(0001) on P-4m2 CdZnTe₂(112) [zincblende (110)]", "family": "junctions of semiconductors and insulators", "design": {"substrate": "CdZnTe2", "film": "Sc2O2S", "fit": 1}, "method": "One abrupt interface between two stoichiometric slabs in vacuum, at 0 K, with the film strained to the substrate. Indices are on the axes of each space group's standard setting. Each crystal was relaxed beforehand in r²SCAN+rVV10 in VASP. The learned potential PET-MAD ranked its faces and endings, and with D3 chose the arrangement, and but for magnetic metals and some other magnets set the film's thinning and inner displacements and each slab's far face, which DFT holds as they are. r²SCAN+rVV10 in our DFT code (PAW, 480 eV, dipole correction) relaxed up to 6 Å on each side of the interface, and the same atoms of each slab alone, for up to three pairs of endings. The values are those of the pair with the highest work of separation less the cost of its two cuts, which is the potential's less what the bare slabs gain in DFT. Band edges are those of the unstrained bulk crystals in HSE06, plus any spin–orbit shift from r²SCAN in VASP, lined up by the atoms' potentials in each slab's middle, and followed to the interface along any field there.", "check_against_measurements": {"summary": "The valence offsets were compared with published measurements on 103 pairs, whatever face was measured, and the conduction offsets on 40, many of them derived from measured gaps. They were 0.91 and 0.93 eV off (root mean square). Half of the valence offsets were within 0.38 eV, but 19 missed by over 1 eV, and the worst by 3.9 eV. Sorted afterwards, those with a face that is said to be made neutral by a partly filled plane, or with a warning of a field, did no better than predicting no change, and those with a gap of over 6 eV were about 1.2 eV off. The work and the dipole are unchecked. About a fifth of the library was added after this comparison: most of its magnets, ordered alloys and semimetals, every crystal of over 24 atoms, and those with Pr, Nd or a noble gas.", "properties": {"valence offset": {"bar": "missed, with a mean error in a change of 0.92 eV, against a bar of 0.35 and 1.76 for predicting no change", "least_change_taken_as_resolved": "0.95 eV"}, "conduction offset": {"bar": "missed, with a mean error in a change of 0.70 eV, against a bar of 0.35 and 1.42 for predicting no change", "least_change_taken_as_resolved": "0.95 eV"}}}, "warnings": ["CdZnTe₂ is a small ordered cell, which stands for a crystal whose mixed atoms are usually disordered. Its gap and band edges may differ from a random one's by a few tenths of an eV.", "Nothing tests how far the two crystals would react in time, or whether this interface could be grown. Other faces, endings or oxygen contents can give very different values."], "substrate": {"formula": "CdZnTe2", "space_group": "P-4m2", "lattice_lengths_A": [4.431, 4.431, 6.381], "face": "(112)", "cells_in_the_ending": 1, "outer_planes_before_relaxing": "CdZnTe₂, CdZnTe₂ at 2.3 Å", "on_the_relaxed_bare_face": "each element's outermost atom lies at a depth of 0.0 Å for Te, 0.9 Å for Cd and 0.9 Å for Zn", "hse06_gap_eV": 1.53, "r2scan_rvv10_gap_without_spin_orbit_coupling_eV": 1.36, "spin_orbit_coupling_included": true, "bare_ionisation_energy_eV": 5.37, "bare_electron_affinity_eV": 3.84}, "film": {"formula": "Sc2O2S", "space_group": "P6_3/mmc", "lattice_lengths_A": [3.527, 3.527, 12.538], "face": "(0001)", "cells_in_the_ending": 1, "outer_planes_before_relaxing": "O, Sc at 0.5 Å, S at 2.3 Å", "on_the_relaxed_bare_face": "each element's outermost atom lies at a depth of 0.0 Å for O, 0.6 Å for Sc and 2.3 Å for S", "note": "The lattice lengths are the unstrained crystal's, and the bare levels the strained film's.", "hse06_gap_eV": 3.24, "r2scan_rvv10_gap_without_spin_orbit_coupling_eV": 2.39, "spin_orbit_coupling_included": false, "bare_ionisation_energy_eV": 5.93, "bare_electron_affinity_eV": 2.69}, "fit": "10 cells of Sc₂O₂S(0001) on 2 of CdZnTe₂(112), with [1-100] along [1-10], in 112.1 Å² and 230 atoms; the film is strained by +2.5% and +1.4% in the plane and −1.3% along its normal", "values": {"valence_offset_eV": -1.13, "conduction_offset_eV": 0.59, "work_of_separation_J_per_m2": 0.3, "shortest_distance_across_A": 2.0, "interface_dipole_eV": -0.56, "alignment": "straddling (type I), with the lower conduction edge in CdZnTe₂ and the higher valence edge in CdZnTe₂"}, "standard_errors": {}, "definitions": {"valence_offset_eV": "The film's valence edge less the substrate's.", "conduction_offset_eV": "The film's conduction edge less the substrate's.", "work_of_separation_J_per_m2": "The energy to part the interface into two relaxed slabs, with the film still strained.", "shortest_distance_across_A": "The shortest distance between an atom of the substrate and one of the film.", "interface_dipole_eV": "How far joining raises the film's levels against the substrate's, from where a common vacuum level puts them."}, "search": ["the learned potential PET-MAD, with D3's dispersion, relaxed 32 placings, and has a work of separation of 0.36 J/m² for this one", "CdZnTe₂ ends, before relaxing and in one cell of its face, in CdZnTe₂, CdZnTe₂ at 2.3 Å", "Sc₂O₂S ends, before relaxing and in one cell of its face, in O, Sc at 0.5 Å, S at 2.3 Å", "CdZnTe₂'s indices are on its ordered cell's axes, and its (112) is the (110) face of its parent zincblende"], "other_endings": [], "bonding": "shortest distance across 2.00 Å (O–Zn, the film's atom first); contacts within 1.17 times their covalent radii and 0.7 Å of both atoms' shortest: O–Zn 0.9 per nm² at 2.00 Å, O–Cd 1.8 per nm² at 2.42–2.44 Å, Sc–Te 3.6 per nm² at 3.04–3.32 Å", "structure": {"cell_A": [[6.266, 0.0, 0.0], [0.0, 17.885, 0.0], [0.0, 0.0, 53.76]], "symbols": "Te Cd Zn Te Te Cd Zn Te Te Cd Zn Te Te Cd Zn Te Te Cd Zn Te Te Cd Zn Te Te Cd Zn Te Te Cd Zn Te Te Cd Zn Te Te Cd Zn Te Te Cd Zn Te Te Cd Zn Te Te Cd Zn Te Te Cd Zn Te Te Cd Zn Te Te Cd Zn Te Te Cd Zn Te Te Cd Zn Te Te Cd Zn Te Te Cd Zn Te O Sc S Sc O O Sc S Sc O O Sc S Sc O O Sc S Sc O O Sc S Sc O O Sc S Sc O O Sc S Sc O O Sc S Sc O O Sc S Sc O O Sc S Sc O O Sc S Sc O O Sc S Sc O O Sc S Sc O O Sc S Sc O O Sc S Sc O O Sc S Sc O O Sc S Sc O O Sc S Sc O O Sc S Sc O O Sc S Sc O O Sc S Sc O O Sc S Sc O O Sc S Sc O O Sc S Sc O O Sc S Sc O O Sc S Sc O O Sc S Sc O O Sc S Sc O O Sc S Sc O O Sc S Sc O", "substrate_atoms": 80, "positions_from_the_learned_potential_A": [[1.54, 8.49, 7.0], [2.68, 1.92, 7.82], [2.69, 6.33, 7.85], [1.32, 4.25, 7.17], [4.73, 6.3, 9.45], [0.09, 8.62, 9.41], [0.02, 4.15, 9.45], [4.75, 2.0, 9.64], [1.56, 4.1, 11.63], [3.13, 6.42, 11.74], [3.13, 1.95, 11.74], [1.57, 8.75, 11.84], [4.7, 1.9, 13.89], [0.0, 4.23, 13.98], [0.0, 8.7, 13.98], [4.7, 6.56, 14.07], [1.57, 8.65, 16.12], [3.13, 2.03, 16.22], [3.13, 6.5, 16.22], [1.57, 4.36, 16.31], [4.7, 6.45, 18.36], [0.0, 8.78, 18.45], [0.0, 4.31, 18.45], [4.7, 2.17, 18.54], [1.57, 4.26, 20.59], [3.13, 6.59, 20.69], [3.13, 2.11, 20.69], [1.57, 8.92, 20.78], [4.7, 2.07, 22.81], [0.05, 4.37, 22.99], [6.26, 8.82, 22.93], [4.69, 6.68, 23.0], [1.56, 8.74, 25.07], [3.1, 2.25, 25.11], [3.1, 6.59, 25.12], [1.48, 4.52, 25.4], [4.52, 6.59, 27.3], [6.19, 17.88, 27.35], [6.1, 4.48, 27.55], [4.68, 2.27, 27.39], [1.54, 17.43, 7.0], [2.68, 10.87, 7.82], [2.69, 15.28, 7.85], [1.32, 13.19, 7.17], [4.73, 15.25, 9.45], [0.09, 17.56, 9.41], [0.02, 13.09, 9.45], [4.75, 10.94, 9.64], [1.56, 13.04, 11.63], [3.13, 15.37, 11.74], [3.13, 10.89, 11.74], [1.57, 17.7, 11.84], [4.7, 10.84, 13.89], [0.0, 13.17, 13.98], [0.0, 17.64, 13.98], [4.7, 15.5, 14.07], [1.57, 17.59, 16.12], [3.13, 10.98, 16.22], [3.13, 15.45, 16.22], [1.57, 13.31, 16.31], [4.7, 15.39, 18.36], [0.0, 17.72, 18.45], [0.0, 13.25, 18.45], [4.7, 11.11, 18.54], [1.57, 13.2, 20.59], [3.13, 15.53, 20.69], [3.13, 11.06, 20.69], [1.57, 17.86, 20.78], [4.71, 10.98, 22.79], [6.25, 13.32, 22.89], [0.01, 17.83, 22.94], [4.73, 15.68, 22.98], [1.57, 17.78, 25.09], [3.14, 11.01, 25.12], [3.15, 15.69, 25.11], [1.72, 13.45, 25.1], [4.63, 15.52, 27.25], [6.21, 8.75, 27.35], [5.96, 13.42, 26.65], [4.82, 11.22, 27.31], [3.14, 13.33, 46.76], [4.19, 15.12, 46.21], [5.23, 13.33, 44.44], [4.19, 15.12, 42.66], [3.14, 13.33, 42.17], [4.19, 15.12, 40.56], [3.14, 13.33, 40.05], [5.23, 13.33, 38.27], [3.14, 13.33, 36.49], [4.19, 15.12, 35.98], [3.14, 13.33, 34.38], [4.19, 15.12, 33.88], [5.24, 13.33, 32.11], [4.24, 15.1, 30.26], [3.18, 13.33, 29.83], [3.14, 16.91, 46.76], [4.19, 0.81, 46.21], [5.23, 16.91, 44.44], [4.19, 0.81, 42.66], [3.14, 16.91, 42.17], [4.19, 0.81, 40.56], [3.14, 16.91, 40.05], [5.23, 16.91, 38.27], [3.14, 16.91, 36.49], [4.19, 0.81, 35.98], [3.14, 16.92, 34.38], [4.17, 0.8, 33.88], [5.21, 16.92, 32.06], [4.04, 0.81, 30.27], [3.1, 16.96, 29.81], [0.01, 15.12, 46.76], [1.05, 16.91, 46.21], [2.1, 15.12, 44.44], [1.05, 16.91, 42.66], [0.0, 15.12, 42.17], [1.06, 16.91, 40.56], [0.01, 15.12, 40.05], [2.1, 15.12, 38.27], [0.01, 15.12, 36.49], [1.06, 16.91, 35.98], [0.01, 15.13, 34.37], [1.05, 16.9, 33.89], [2.14, 15.11, 32.15], [1.1, 16.83, 30.42], [0.13, 15.07, 29.84], [3.14, 2.6, 46.76], [4.19, 4.39, 46.21], [5.23, 2.6, 44.44], [4.19, 4.39, 42.66], [3.14, 2.6, 42.17], [4.19, 4.39, 40.56], [3.14, 2.6, 40.05], [5.23, 2.6, 38.27], [3.14, 2.6, 36.49], [4.19, 4.39, 35.98], [3.14, 2.61, 34.36], [4.17, 4.39, 33.89], [5.17, 2.61, 31.97], [3.85, 4.39, 30.38], [2.9, 2.63, 29.89], [0.01, 0.81, 46.76], [1.05, 2.6, 46.21], [2.1, 0.81, 44.44], [1.05, 2.6, 42.66], [0.0, 0.81, 42.17], [1.06, 2.6, 40.56], [0.01, 0.81, 40.05], [2.1, 0.81, 38.27], [0.01, 0.81, 36.49], [1.06, 2.6, 35.98], [6.25, 0.83, 34.36], [1.05, 2.59, 33.89], [2.06, 0.81, 32.13], [0.96, 2.55, 30.3], [0.16, 0.64, 29.63], [3.14, 6.18, 46.76], [4.19, 7.96, 46.21], [5.23, 6.17, 44.44], [4.19, 7.96, 42.66], [3.14, 6.18, 42.17], [4.19, 7.97, 40.56], [3.14, 6.18, 40.05], [5.23, 6.18, 38.27], [3.14, 6.18, 36.49], [4.19, 7.97, 35.98], [3.14, 6.17, 34.36], [4.18, 7.98, 33.88], [5.18, 6.17, 31.99], [4.05, 7.98, 30.26], [2.93, 6.15, 29.9], [0.01, 4.39, 46.76], [1.05, 6.18, 46.21], [2.1, 4.39, 44.44], [1.05, 6.18, 42.66], [0.0, 4.39, 42.17], [1.06, 6.18, 40.56], [0.01, 4.39, 40.05], [2.1, 4.39, 38.27], [0.01, 4.39, 36.49], [1.06, 6.18, 35.98], [6.24, 4.39, 34.35], [1.04, 6.19, 33.89], [2.0, 4.38, 32.14], [0.98, 6.24, 30.33], [0.24, 4.43, 29.51], [3.14, 9.76, 46.76], [4.19, 11.54, 46.21], [5.23, 9.75, 44.44], [4.19, 11.54, 42.66], [3.14, 9.75, 42.17], [4.19, 11.54, 40.56], [3.14, 9.75, 40.05], [5.23, 9.75, 38.27], [3.14, 9.75, 36.49], [4.19, 11.54, 35.98], [3.14, 9.75, 34.38], [4.19, 11.55, 33.88], [5.22, 9.73, 32.06], [4.24, 11.58, 30.27], [3.1, 9.71, 29.8], [0.01, 7.97, 46.76], [1.05, 9.75, 46.21], [2.1, 7.96, 44.44], [1.05, 9.75, 42.66], [0.0, 7.96, 42.17], [1.06, 9.75, 40.56], [0.01, 7.97, 40.05], [2.1, 7.96, 38.27], [0.01, 7.97, 36.49], [1.06, 9.75, 35.98], [6.25, 7.96, 34.36], [1.05, 9.76, 33.89], [2.07, 7.97, 32.13], [1.11, 9.83, 30.43], [0.15, 8.12, 29.63], [0.01, 11.54, 46.76], [1.05, 13.33, 46.21], [2.1, 11.54, 44.44], [1.05, 13.33, 42.66], [0.0, 11.54, 42.17], [1.06, 13.33, 40.56], [0.01, 11.54, 40.05], [2.1, 11.54, 38.27], [0.01, 11.54, 36.49], [1.06, 13.33, 35.98], [0.01, 11.54, 34.37], [1.06, 13.33, 33.89], [2.15, 11.54, 32.15], [1.14, 13.34, 30.43], [0.15, 11.59, 29.88]], "relaxed_positions_A": [[1.54, 8.49, 7.0], [2.68, 1.92, 7.82], [2.69, 6.33, 7.85], [1.32, 4.25, 7.17], [4.73, 6.3, 9.45], [0.09, 8.62, 9.41], [0.02, 4.15, 9.45], [4.75, 2.0, 9.64], [1.56, 4.1, 11.63], [3.13, 6.42, 11.74], [3.13, 1.95, 11.74], [1.57, 8.75, 11.84], [4.7, 1.9, 13.89], [0.0, 4.23, 13.98], [0.0, 8.7, 13.98], [4.7, 6.56, 14.07], [1.57, 8.65, 16.12], [3.13, 2.03, 16.22], [3.13, 6.5, 16.22], [1.57, 4.36, 16.31], [4.7, 6.45, 18.36], [0.0, 8.78, 18.45], [0.0, 4.31, 18.45], [4.7, 2.17, 18.54], [1.57, 4.26, 20.59], [3.13, 6.59, 20.69], [3.13, 2.11, 20.69], [1.57, 8.92, 20.78], [4.7, 2.07, 22.81], [0.04, 4.36, 22.98], [6.26, 8.83, 22.92], [4.71, 6.68, 22.99], [1.56, 8.72, 25.07], [3.08, 2.25, 25.09], [3.11, 6.57, 25.09], [1.48, 4.51, 25.4], [4.5, 6.57, 27.3], [6.16, 17.87, 27.33], [6.1, 4.48, 27.57], [4.67, 2.28, 27.38], [1.54, 17.43, 7.0], [2.68, 10.87, 7.82], [2.69, 15.28, 7.85], [1.32, 13.19, 7.17], [4.73, 15.25, 9.45], [0.09, 17.56, 9.41], [0.02, 13.09, 9.45], [4.75, 10.94, 9.64], [1.56, 13.04, 11.63], [3.13, 15.37, 11.74], [3.13, 10.89, 11.74], [1.57, 17.7, 11.84], [4.7, 10.84, 13.89], [0.0, 13.17, 13.98], [0.0, 17.64, 13.98], [4.7, 15.5, 14.07], [1.57, 17.59, 16.12], [3.13, 10.98, 16.22], [3.13, 15.45, 16.22], [1.57, 13.31, 16.31], [4.7, 15.39, 18.36], [0.0, 17.72, 18.45], [0.0, 13.25, 18.45], [4.7, 11.11, 18.54], [1.57, 13.2, 20.59], [3.13, 15.53, 20.69], [3.13, 11.06, 20.69], [1.57, 17.86, 20.78], [4.71, 10.97, 22.8], [6.26, 13.31, 22.89], [0.01, 17.82, 22.93], [4.74, 15.66, 22.98], [1.57, 17.76, 25.09], [3.13, 11.0, 25.12], [3.16, 15.69, 25.09], [1.72, 13.45, 25.11], [4.61, 15.51, 27.26], [6.17, 8.74, 27.33], [5.95, 13.41, 26.64], [4.81, 11.21, 27.32], [3.14, 13.34, 46.77], [4.19, 15.12, 46.22], [5.23, 13.33, 44.45], [4.18, 15.12, 42.68], [3.14, 13.33, 42.18], [4.19, 15.12, 40.57], [3.14, 13.34, 40.06], [5.23, 13.33, 38.28], [3.14, 13.34, 36.5], [4.19, 15.13, 36.0], [3.14, 13.34, 34.41], [4.19, 15.12, 33.89], [5.25, 13.34, 32.14], [4.24, 15.1, 30.27], [3.19, 13.34, 29.86], [3.14, 16.91, 46.77], [4.19, 0.82, 46.22], [5.23, 16.91, 44.45], [4.18, 0.81, 42.68], [3.14, 16.91, 42.18], [4.19, 0.82, 40.57], [3.14, 16.91, 40.06], [5.23, 16.91, 38.28], [3.14, 16.91, 36.5], [4.19, 0.82, 36.0], [3.14, 16.92, 34.4], [4.17, 0.8, 33.88], [5.22, 16.93, 32.09], [4.07, 0.8, 30.27], [3.12, 16.97, 29.83], [0.01, 15.13, 46.77], [1.05, 16.91, 46.22], [2.09, 15.12, 44.45], [1.05, 16.91, 42.68], [0.0, 15.12, 42.18], [1.06, 16.91, 40.57], [0.01, 15.12, 40.06], [2.1, 15.12, 38.28], [0.01, 15.12, 36.5], [1.06, 16.91, 36.0], [0.01, 15.13, 34.4], [1.05, 16.91, 33.9], [2.14, 15.12, 32.17], [1.1, 16.84, 30.42], [0.13, 15.07, 29.87], [3.14, 2.61, 46.77], [4.19, 4.39, 46.22], [5.23, 2.6, 44.45], [4.18, 4.39, 42.68], [3.14, 2.6, 42.18], [4.19, 4.39, 40.57], [3.14, 2.6, 40.06], [5.23, 2.6, 38.28], [3.14, 2.6, 36.5], [4.19, 4.39, 36.0], [3.14, 2.61, 34.39], [4.17, 4.4, 33.9], [5.18, 2.62, 32.0], [3.86, 4.39, 30.39], [2.91, 2.64, 29.91], [0.01, 0.82, 46.77], [1.05, 2.6, 46.22], [2.09, 0.81, 44.45], [1.05, 2.6, 42.68], [0.0, 0.82, 42.18], [1.06, 2.6, 40.57], [0.01, 0.82, 40.06], [2.1, 0.82, 38.28], [0.01, 0.82, 36.5], [1.06, 2.61, 36.0], [6.25, 0.83, 34.39], [1.04, 2.6, 33.89], [2.07, 0.82, 32.14], [0.97, 2.55, 30.3], [0.14, 0.64, 29.66], [3.14, 6.18, 46.77], [4.19, 7.97, 46.22], [5.23, 6.18, 44.45], [4.18, 7.97, 42.68], [3.14, 6.18, 42.18], [4.19, 7.97, 40.57], [3.14, 6.18, 40.06], [5.23, 6.18, 38.28], [3.14, 6.18, 36.5], [4.19, 7.97, 36.0], [3.14, 6.18, 34.39], [4.18, 7.98, 33.89], [5.19, 6.17, 32.02], [4.08, 7.99, 30.27], [2.94, 6.15, 29.93], [0.01, 4.39, 46.77], [1.05, 6.18, 46.22], [2.09, 4.39, 44.45], [1.05, 6.18, 42.68], [0.0, 4.39, 42.18], [1.06, 6.18, 40.57], [0.01, 4.39, 40.06], [2.1, 4.39, 38.28], [0.01, 4.39, 36.5], [1.06, 6.18, 36.0], [6.24, 4.39, 34.38], [1.04, 6.19, 33.9], [2.0, 4.39, 32.16], [0.99, 6.25, 30.33], [0.26, 4.43, 29.53], [3.14, 9.76, 46.77], [4.19, 11.55, 46.22], [5.23, 9.76, 44.45], [4.18, 11.55, 42.68], [3.14, 9.76, 42.18], [4.19, 11.55, 40.57], [3.14, 9.76, 40.06], [5.23, 9.76, 38.28], [3.14, 9.76, 36.5], [4.19, 11.55, 36.0], [3.14, 9.75, 34.4], [4.19, 11.55, 33.89], [5.22, 9.74, 32.09], [4.25, 11.57, 30.28], [3.12, 9.71, 29.83], [0.01, 7.97, 46.77], [1.05, 9.76, 46.22], [2.09, 7.97, 44.45], [1.05, 9.76, 42.68], [0.0, 7.97, 42.18], [1.06, 9.76, 40.57], [0.01, 7.97, 40.06], [2.1, 7.97, 38.28], [0.01, 7.97, 36.5], [1.06, 9.76, 36.0], [6.25, 7.96, 34.39], [1.05, 9.76, 33.9], [2.07, 7.98, 32.15], [1.11, 9.83, 30.43], [0.13, 8.12, 29.66], [0.01, 11.55, 46.77], [1.05, 13.34, 46.22], [2.09, 11.55, 44.45], [1.05, 13.33, 42.68], [0.0, 11.55, 42.18], [1.06, 13.34, 40.57], [0.01, 11.55, 40.06], [2.1, 11.55, 38.28], [0.01, 11.55, 36.5], [1.06, 13.34, 36.0], [0.01, 11.54, 34.4], [1.06, 13.34, 33.9], [2.15, 11.55, 32.18], [1.14, 13.34, 30.43], [0.16, 11.6, 29.91]], "largest_force_eV_per_A": 0.044}, "run_times": ["structure search with the learned potential PET-MAD and D3 (230 atoms): 563 s on 16 vCPUs (AMD EPYC).", "r²SCAN+rVV10 potentials and edges of a bulk crystal in our DFT code, 2 runs (4 to 10 atoms): 5 to 7 s each on 16 vCPUs (AMD EPYC, Intel Xeon).", "HSE06 band edges of a bulk crystal in our DFT code, 2 runs (4 to 10 atoms): 8 to 10 s each on 16 vCPUs (AMD EPYC).", "r²SCAN+rVV10 relaxation of a slab in our DFT code (230 atoms): 1,566 s on 60 vCPUs (Intel Xeon).", "r²SCAN+rVV10 single point of a slab in our DFT code (230 atoms): 470 s on 60 vCPUs (Intel Xeon).", "r²SCAN+rVV10 relaxation of a slab in our DFT code, 2 runs (80 to 150 atoms): 102 to 122 s each on 16 vCPUs (Intel Xeon).", "r²SCAN+rVV10 single point of a slab in our DFT code, 2 runs (80 to 150 atoms): 164 to 231 s each on 16 vCPUs (Intel Xeon)."]}